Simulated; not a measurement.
{"property": "local vibrational modes of a defect", "host": "rock-salt MgO", "formula": "MgO", "defect": "Ti on a site of Mg paired with an interstitial H", "symbol": "Ti_Mg–H_i", "charge": "+1", "space_group_of_the_host": "Fm-3m", "series": ["Local modes of an interstitial H paired with another defect, in rock-salt MgO", "Local modes of Ti_Mg–H_i in rock-salt MgO, by charge", "Local modes of Ti_Mg–H_i(+1) across hosts"], "method": "Every value is calculated by DFT, and not measured, in the plane-wave PAW program VASP 6.6.1, and is in the meta-GGA r²SCAN unless it's under another method's name. The cell has 78 sites, on the lattice of r²SCAN in our DFT code, with one mean-value k-point, a cutoff of 500 eV and the PAW files H_GW, Mg, O_GW_new and Ti_sv_GW. Its charge has a uniform background, and its forces no correction for that. Each run began with a rough one in PBEsol, from neutral atoms, whose mismatch in charge can set off a BRMIX warning there. The form and spin that it starts from were the lowest at this charge in HSE06, in a search of many sites, shapes and spins in our DFT code, on an earlier build, in which this charge is stable for some Fermi levels. That leaves out states whose carrier spreads into the host's bands. Such a search misses a lower form in about 4% of cases. r²SCAN relaxed that start, and moved the light atom (H#1) by ±0.02 Å along three axes. The other force constants began as the perfect supercell's in r²SCAN, with guessed springs for new bonds. Those that a local mode needs were then calculated, by further moves along it, until at least 95% of it lay along calculated moves. That analysis is by our own code. To compare methods, the screened hybrid HSE06 and the GGAs PBEsol and RPBE were each set to relax the defect in that cell, and to move it there along the highest of those modes, up to three (only the highest of a degenerate set), allowing for a small change in their shape. All keep that one lattice. Each method's own would change its values. There is no dispersion term, spin–orbit coupling, temperature or zero-point expansion of the lattice.", "lab_check": "For modes of H, r²SCAN passed a check against 43 measured lines, mostly stretches, in Si, Ge, III–V and II–VI compounds and oxides. Taking the anharmonic fundamental where one is given, it was 3.3% off on average and 12% at worst, and its changes between defects in one host were 15% off, with the right sign in all 61 that were over 3%. Ten of those stretches have only a harmonic value, which was 5% too high on average. With the same anharmonic shifts, HSE06 was about 4% off (mostly too high), PBEsol 6% (mostly too low) and RPBE 3%. Over both H and heavier atoms, 45 isotope shifts were 4.6% off. Most of the measured lines were read in abstracts, reviews and tables, and no mode in a gap of the host's bands was among them.", "known_error": "In 95 defects in oxides, nitrides and other crystals with wide gaps, a cell of about twice this size changed local modes by 0.5% on average and 2.6% at most, but for one that relaxed otherwise. A 2×2×2 k-mesh changed those of about 120 defects by 0.2% on average and 3% at most. Harder PAW files at 950 eV changed 115 defects' modes by 0.5% on average and 7% at most. Moving every atom changed three defects' by at most 0.2%. A mode near a band's edge can count as local in one cell and not in another, and one can be missed if it's weakly localised, above all in a gap, or if it lies mostly on a displaced neighbour. Under 1,000 cm⁻¹ HSE06's values, which come from its forces, are now and then rough. ", "definitions": "A local mode here lies outside the perfect crystal's phonon bands (over 1% above their top, or in a gap and 2.5% clear of them), and has at least 30% of its kinetic energy on the light atoms and their neighbours. The defect's other atoms may have modes of their own, which are given apart, and only where they were calculated and lie over 2% above the bands. The point group is that of the atoms within about 3 Å of the defect, to 0.05 Å. Modes that it makes degenerate are given as one, at their mean, since the cell's shape and its k-points can split them, and can lower the point group too. Wavenumbers are harmonic unless they're called anharmonic, and are for each element's commonest isotope. Whether a mode shows in infrared absorption or Raman scattering isn't calculated. A light atom's force constants and own wavenumbers are with every other atom held, along its three principal axes, and aren't lines of a spectrum. Its quartiles are those of the wavenumbers among which its kinetic energy along that axis is shared once all atoms move. Inside the host's bands these are rough, since they rest mostly on the perfect crystal's force constants, and are no sharp lines. A small v is a vacancy.", "structure_in_r²SCAN": {"shape": "One H lies between the sites, with 1 Ti at 1.56 Å, 3 Mg at 1.92 Å and 4 O at 1.93 to 2.01 Å. One Ti lies on a 6-fold site of Mg, with 1 H at 1.56 Å and 6 O at 2.08 to 2.10 Å. Those two atoms are 1.56 Å apart.", "point_group": "C3v", "atoms_Å": {"H#1": "0.000 0.000 0.000", "Ti#2": "0.899 0.899 -0.900", "Mg#3": "-1.161 -1.162 -0.989", "Mg#4": "-1.161 0.989 1.161", "Mg#5": "0.987 -1.163 1.163", "O#6": "1.093 1.095 1.159", "O#7": "1.093 -1.160 -1.095", "O#8": "-1.160 1.095 -1.095"}, "largest_force_left_eV/Å": 0.009}, "electrons_in_r²SCAN": {"net_spin_μB": 0, "least_gap_within_one_spin_at_the_k_point_eV": 2.44, "energies_of_other_net_spins_above_it_unrelaxed_eV": {"2 μB": 2.01}}, "top_of_the_host's_phonon_bands_in_r²SCAN": "703 cm⁻¹, from the force constants of a perfect cell of 160 sites. Those lack the long-range field of the longest longitudinal optical waves, which may lie higher, or in a gap. Without that field a gap among the optical bands can also close, and a mode in it then isn't listed.", "local_modes": [{"r²SCAN_wavenumber_cm⁻¹": 2128, "degeneracy": 1, "lies": "203% above the host's phonon bands", "motion": "It mainly stretches Ti#2–H#1.", "shares_of_its_kinetic_energy": {"H#1": 0.98, "Ti#2": 0.02}, "moves_for_a_longest_of_1": {"H#1": "-0.58 -0.58 0.58"}, "changes_of_bonds_with_those_moves": {"H#1–Ti#2": 1.02, "H#1–Mg#4": -0.4, "H#1–Mg#3": -0.4, "H#1–Mg#5": -0.4, "H#1–O#6": 0.3, "H#1–O#7": 0.3, "H#1–O#8": 0.3}, "direction_of_H#1's_move": "0° from a ⟨111⟩ direction", "isotopes_in_r²SCAN": [{"change": "D in place of H at H#1", "wavenumber_cm⁻¹": 1524, "shift_cm⁻¹": -604.5, "ratio_of_H's_to_D's": 1.397}], "by_method_cm⁻¹": {"r²SCAN": 2128, "HSE06": 2174, "PBEsol": 2060, "RPBE": 2079}, "methods'_range_as_%_of_their_mean": 5.4}, {"r²SCAN_wavenumber_cm⁻¹": 1484, "degeneracy": 2, "split_in_this_cell_into_cm⁻¹": [1485, 1483], "lies": "111% above the host's phonon bands", "shares_of_its_kinetic_energy": {"H#1": 0.96}, "isotopes_in_r²SCAN": [{"change": "D in place of H at H#1", "wavenumber_cm⁻¹": 1074, "shift_cm⁻¹": -410.0, "ratio_of_H's_to_D's": 1.382}], "by_method_cm⁻¹": {"r²SCAN": 1485, "HSE06": 1472, "PBEsol": 1458, "RPBE": 1476}, "methods'_range_as_%_of_their_mean": 1.8}], "light_atoms_in_r²SCAN": [{"atom": "H#1", "neighbours_Å": {"Ti#2": 1.558, "Mg#4": 1.917, "Mg#3": 1.917, "Mg#5": 1.918, "O#6": 1.933, "O#7": 1.934, "O#8": 1.935}, "principal_axes": [{"axis": "-0.58 -0.58 0.58", "force_constant_eV/Å²": 16.4, "own_wavenumber_cm⁻¹": 2104, "quartiles_cm⁻¹": [2130, 2130, 2130]}, {"axis": "-0.10 0.75 0.65", "force_constant_eV/Å²": 7.84, "own_wavenumber_cm⁻¹": 1455, "quartiles_cm⁻¹": [1480, 1480, 1480]}, {"axis": "-0.81 0.32 -0.49", "force_constant_eV/Å²": 7.82, "own_wavenumber_cm⁻¹": 1453, "quartiles_cm⁻¹": [1480, 1480, 1480]}], "harmonic_zero_point_energy_saved_by_D_meV": 90}], "bonds_by_method_Å": {"H#1–Ti#2": {"r²SCAN": 1.558, "HSE06": 1.54, "PBEsol": 1.571, "RPBE": 1.567}}, "host_crystal": {"primitive_cell_Å": ["2.1019 -2.1019 0.0000", "-2.1019 0.0000 -2.1019", "2.1019 2.1019 0.0000"], "supercell_matrices": {"78 sites": [[-1, 3, 1], [1, 3, 4], [4, 3, 2]]}}, "run_times": ["r²SCAN relaxation, force constants and local modes, in VASP, in the small cell (79 atoms): 700 s on 16 vCPUs (AMD EPYC).", "HSE06 relaxation and displacements, in VASP, in the small cell (79 atoms): 880 s on 32 vCPUs (AMD EPYC).", "PBEsol relaxation and displacements, in VASP, in the small cell (79 atoms): 142 s on 16 vCPUs (AMD EPYC).", "RPBE relaxation and displacements, in VASP, in the small cell (79 atoms): 216 s on 16 vCPUs (AMD EPYC).", "r²SCAN single point at another spin, in VASP, in the small cell (79 atoms): 145 s on 16 vCPUs (AMD EPYC)."]}